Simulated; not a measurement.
{"formula": "Sc2MnPd5", "space_group": "Pbam", "property": "Bader charges", "method": {"name": "r²SCAN, with Bader's analysis of the density", "program": "our DFT code", "known_error": "In our tests on over 100 crystals, our DFT code's and VASP's mean charges of an element differed by 0.01 e in the median, and by about 0.3 e at most, in perchlorates, where our DFT code's match a calculation with all the electrons."}, "notes": ["Sites are numbered by element in the order of the structure's list, and are given only where an element's atoms differ by 0.05 e or more.", "A Bader charge is not an oxidation state: in a salt it's usually smaller, and in an alloy it also counts how the atoms share the space.", "Our own script averages the atoms' charges, and gives any maximum of the density on a bond between two like atoms of a non-metal or metalloid to those atoms.", "Electrons between the atoms, as in an electride, count as an atom's unless the density has a maximum there.", "The remaining notes are on the crystal's structure and ground state.", "r²SCAN can give a metal moments that are too large, or that the real one lacks, and can choose the wrong order."], "structure": {"cell": {"a": 5.576, "b": 11.088, "c": 4.108}, "sites": [["Sc", "4g", 0.197, 0.3612, 0], ["Mn", "2b", 0, 0, 0.5], ["Pd", "2d", 0, 0.5, 0.5], ["Pd", "4g", 0.207, 0.1124, 0], ["Pd", "4h", 0.0515, 0.7544, 0.5]], "relaxed_in": "r²SCAN", "starting_structure": "a guess, made by putting other elements into another crystal's structure, and relaxing or resizing it with learned potentials"}, "values": {"mean_charges_e": {"Sc": 1.64, "Mn": 0.72, "Pd": -0.8}, "charges_of_unlike_sites_e": {"Pd1": -0.8, "Pd2": -0.86, "Pd3": -0.74}, "mean_basin_volumes_Å3": {"Sc": 10.0, "Mn": 12.2, "Pd": 19.0}}, "ground_state": {"method": "r²SCAN", "program": "our DFT code", "energy_above_hull_meV_per_atom": 0, "magnetic_order": "ferromagnetic"}, "run_times": {"this_property": ["Our DFT code, r²SCAN single point with Bader charges (16 atoms, 384 k-points, spin-polarised): 87 s on 16 vCPUs (AMD EPYC)."]}}